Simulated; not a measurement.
{"formula": "CaGa2As2", "space_group": "P6_3/mmc", "property": "elastic stiffness", "method": {"name": "r²SCAN, from the stresses under strains of about 1% with the atoms relaxed, at 0 K", "program": "dft", "known_error": "In our tests of r²SCAN on semiconductors and insulators without moments, the bulk modulus was typically 6% from the measured one (167 crystals), and the shear modulus 4%, mostly too high (57). The strained cells have tetrahedra with Blöchl's correction."}, "notes": ["The constants are the independent ones, in Voigt's notation, with x along a and y in the plane of a and b.", "The first three moduli are a polycrystal's, as Hill's means of Reuss's and Voigt's bounds, and they give the sound speeds and the Debye temperature. The hydrostatic bulk modulus is a single crystal's, in the limit of zero pressure. The minimum conductivity is Cahill's estimate of what vibrations alone would carry in the same solid fully disordered, at high temperature, and isn't the crystal's.", "An elastically stable crystal can still have unstable vibrations."], "caution": "The crystal's structure or ground state is in some doubt; see the notes after the results.", "structure": {"cell": {"a": 3.975, "c": 16.729}, "sites": [["Ca", "2a", 0, 0, 0], ["Ga", "4f", "1/3", "2/3", 0.1769], ["As", "4f", "1/3", "2/3", 0.6153]], "relaxed_in": "r²SCAN", "starting_structure": "a guess, made by putting other elements into another crystal's structure, and relaxing or resizing it with learned potentials"}, "values": {"bulk_modulus_GPa": 62.2, "shear_modulus_GPa": 45.5, "young_modulus_GPa": 110, "poisson_ratio": 0.21, "elastically_stable": true, "elastic_constants_GPa": {"C11": 128, "C12": 32.7, "C13": 30.5, "C33": 117, "C44": 43.3}, "density_g_per_cm3": 4.78, "hydrostatic_bulk_modulus_GPa": 62.2, "bulk_modulus_bounds_GPa": [62.2, 62.3], "shear_modulus_bounds_GPa": [45.4, 45.5], "universal_anisotropy_index": 0.02, "bulk_over_shear_modulus": 1.37, "young_moduli_along_x_y_z_GPa": [115, 115, 105], "linear_compressibilities_along_x_y_z_per_TPa": [5.09, 5.09, 5.91], "longitudinal_sound_speed_km_per_s": 5.07, "transverse_sound_speed_km_per_s": 3.08, "mean_sound_speed_km_per_s": 3.41, "debye_temperature_K": 357, "minimum_lattice_thermal_conductivity_W_per_m_K": 0.78}, "measured": ["Measured on CaGa2As2 (trigonal): density 4.793 g/cm³ (200 K, calculated from X-ray cell)."], "ground_state": {"method": "r²SCAN", "program": "dft", "energy_above_hull_meV_per_atom": 0, "magnetic_order": "none"}, "notes_on_the_results": {"notes": ["The remaining notes are on the crystal's structure and ground state.", "In r²SCAN, a gap as narrow as this crystal's is often half the real one, or less."]}, "run_times": {"this_property": ["r²SCAN relaxation in a fixed cell for the elastic constants, 4 runs (10 atoms, 1,156 k-points, 4 steps): 12 to 43 s each on 16 vCPUs (AMD EPYC), summing to 1.7 min."]}}